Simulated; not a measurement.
{"film": "amorphous In–Ga–Zn oxide (In:Ga:Zn = 3:2:1)", "defect": "an added N₂ molecule", "method": "Plane-wave PAW DFT in our DFT code, at the one k-point (¼, ¼, ¼) and at the film's own fixed lattice. r²SCAN found the structures, with the middle of a smooth cutoff at 330 eV in the searches and then at 540 eV. HSE06, DD-PBE0 and HISS are single points at those structures, at 510 eV. DD-PBE0 has 1/ε∞ = 0.267 of exact exchange, by the film's calculated ε∞, and HISS is a double range-separated hybrid. An even number of electrons was relaxed without spin, and then tested for a lower magnetic state in r²SCAN, but not in the hybrids. \"HSE06, relaxed\" is no single point, but has each structure converged again in HSE06. At each charge DFT relaxed starting structures about the site. Where a first round of those gave a form of the wanted sort, with an even number of electrons, a learned potential proposed more. The lowest form of that sort was taken, which needn't be the lowest in the cell. Where hops were searched, it then settled, step by step, into any lower minimum that it reaches with its charge kept, either over less than 0.2 eV or, if that minimum is no hop away, by a way no higher than its lowest hop. The film wasn't annealed about it. Only whole, neutral N₂ was searched. The first starts lay within about 3.5 Å of the chosen O, and were followed wherever they relaxed to. No dispersion correction was added, which would lower a molecule's energy in the film. Its turning and rattling are treated as harmonic vibrations, which is crude in a wide void. A hop moves the defect by over 1.5 Å, or changes which anions are bonded to each other. It keeps its charge all the way, and in r²SCAN has a barrier back of at least 0.15 eV. Ways on which the charge leaves for a band weren't aimed at, and don't count. A hop may only cross the void that it's in, and leaving that can take several times as much, so the lowest doesn't show how mobile it is. It starts beside its cell's widest void, so the barriers to leaving that are probably higher than those between narrower places. A hop's barrier is r²SCAN's highest saddle over the start, with no zero-point energy or correction for images. Where it has several, those within 0.1 eV of that one were tested too, and some lower ones, as where its prefactor is large. Its rate adds the waiting time over any of them that lengthens the wait by a quarter or more in some method. An untested one may still be the slowest. A rate is along that one way, and counts no time in any minimum but the start. A hop's end may fall further. A single hop may be undone, so these aren't the activation energies of diffusion. Rates are from harmonic transition-state theory with quantum modes and no thermal expansion, times Skodje and Truhlar's tunnelling factor for a parabolic barrier. A prefactor is one saddle's rate divided by exp(−barrier/kT), so it includes the zero-point energy, which the barrier leaves out. Every method's rate has r²SCAN's prefactor, in which any other mode within 15 cm⁻¹ of zero counts as 15. A hop is a site's lowest of its sort in r²SCAN, even where the defect would sooner ionise. A site has no value where none of that sort was converged, and may have none where its search suggests a lower one, so those that have one needn't be typical. Nor has it one in a method in which the hop is shallow, with a filled level at its start or a counted saddle over the conduction edge or within 0.3 eV of it. Of a site's hops that end with the same sort of bonds among anions, only the lowest counts, and none does where a lower way was left unjoined. Two sites that lead to one form and hop count once. Each quantity is over the sites that have it in all the methods shown, if there are at least four, and a method that lacks over a fifth of its sites isn't shown. Any groups are by the metals about the defect's anion at the start.", "film's_making": "The film is modelled by 8 cubic, periodic and stoichiometric cells of 174 atoms, with no surface and no hydrogen of their own. A learned potential cooled each from a melt, at 10 K/ps from 1,900 to 700 K, at no pressure. r²SCAN relaxed the cells to zero pressure, though a cube keeps a shear stress of about 1 GPa, and aged them: it put a vacancy (neutral, and +2) or a proton at each O, or a hydride beside each metal atom, relaxed, undid that and relaxed again, and kept any form that was over 0.04 eV lower with no O–O or metal–metal bond. A wider search can still find lower ones. A sputtered or ALD film isn't made so, and its structure may differ.", "known_errors": {"hops": "At 14 sites of seven such defects in two compositions, r²SCAN's search was repeated with about twice the starts and paths. Two, of F and Cl in an O's place, found lower starts and hadn't ended. Of the others' 14 lowest barriers, eight stayed within 0.05 eV, and six fell, by 3 to 23%, so a lower hop is often missed. Converged again in cells four times as large, in r²SCAN at the lower cutoff, 13 barriers moved by 0.06 eV (root mean square; 4% of their mean), and one of them by about 20%. Another, which moves 26 atoms, didn't converge there. At the same structures, 94 r²SCAN barriers, none of them O₂'s, differed in VASP by 0.05 eV (root mean square; 4% of their mean), and the oxide ion's by 9%. Against the RPA at the same structures, 131 barriers of F, Cl, N₂ and the oxide ion differed by 8% in r²SCAN, 4% in HSE06, 5% in DD-PBE0 and 14% in HISS (root mean squares, over their mean of 1.3 eV). These defects' prefactors weren't tested, and nor was the harmonic approximation."}, "lab_check": {"hops": "We know of no measured barrier or rate that is surely this defect's, so these values are unchecked."}, "density_g/cm³": 6.15, "sites": "8 in 8 cells, each an O that was chosen beside its cell's widest void", "sites_at_which_a_hop_was_found,_by_charge": {"0": 8}, "the barrier of the lowest hop found at charge 0 (N₂ moves to another place), in eV": {"sites": 7, "mean": {"r²SCAN": 1.55, "HSE06": 1.59, "DD-PBE0": 1.59, "HISS": 1.65, "HSE06, relaxed": 1.6}, "standard_deviation": {"r²SCAN": 0.79, "HSE06": 0.84, "DD-PBE0": 0.85, "HISS": 0.9, "HSE06, relaxed": 0.83}, "least": {"r²SCAN": 0.44, "HSE06": 0.43, "DD-PBE0": 0.43, "HISS": 0.44, "HSE06, relaxed": 0.46}, "most": {"r²SCAN": 2.64, "HSE06": 2.76, "DD-PBE0": 2.79, "HISS": 2.99, "HSE06, relaxed": 2.72}}, "log10 of the rate per second of the lowest hop found at charge 0 (N₂ moves to another place), at 100 °C": {"sites": 7, "mean": {"r²SCAN": -8.9, "HSE06": -9.5, "DD-PBE0": -9.5, "HISS": -10.2, "HSE06, relaxed": -9.6}, "standard_deviation": {"r²SCAN": 10.4, "HSE06": 11.1, "DD-PBE0": 11.2, "HISS": 12.0, "HSE06, relaxed": 11.0}}, "log10 of the rate per second of the lowest hop found at charge 0 (N₂ moves to another place), at 250 °C": {"sites": 7, "mean": {"r²SCAN": -2.9, "HSE06": -3.3, "DD-PBE0": -3.3, "HISS": -3.8, "HSE06, relaxed": -3.4}, "standard_deviation": {"r²SCAN": 7.4, "HSE06": 7.9, "DD-PBE0": 7.9, "HISS": 8.5, "HSE06, relaxed": 7.8}}, "log10 of the rate per second of the lowest hop found at charge 0 (N₂ moves to another place), at 400 °C": {"sites": 7, "mean": {"r²SCAN": 0.4, "HSE06": 0.1, "DD-PBE0": 0.1, "HISS": -0.3, "HSE06, relaxed": 0.1}, "standard_deviation": {"r²SCAN": 5.7, "HSE06": 6.1, "DD-PBE0": 6.1, "HISS": 6.6, "HSE06, relaxed": 6.1}}}